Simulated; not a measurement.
{"series": "The cleavage of diamond-cubic Si, with N between sites, 1 in 4 cells", "what_changes": "the plane", "about": "These values are gathered from the members' own records, and the series may have further members that aren't given here. A pair of members is compared in the methods that have both. The methods disagree on it if two put it in opposite orders, each by more than any stated margin, and it's otherwise too close to tell if one is within that margin. Signs are counted likewise. A percentage is null where the mean size is within the margin. Agreement between methods doesn't show that they're right.", "quantities": [{"quantity": "the change in the relaxed work of separation, in eV for each guest", "methods_and_checks": ["The work of separation is the energy to part the crystal at a cut, per unit area, and so is the sum of the two new faces' energies. The rigid one moves the two sides apart with no atom relaxed, and the traction is its slope with the opening. The relaxed work's change for each guest is the guest's energy on the new face less that in the crystal, which is the segregation energy in Rice and Wang's theory of embrittlement. A negative one weakens the crystal. The number of guests is fixed, as in a fast fracture, and every cell is neutral. r²SCAN relaxed a member in VASP 6.6.1 (a patched build), and any other functional is a single point on its structures, strained to its own lattice but for HSE06 and r²SCAN+rVV10. Values of this sort haven't been checked against measurements."], "members": [{"note": "From either of two starts, a single point for PBEsol's value kept under half the moments of the state that it repeats, so it may be another magnetic state's. The clean slab's relaxation reaches its held middle, whose bonds changed by up to 4.2% and whose forces reach 0.6 eV/Å. So a thicker slab may give a lower work. ", "r2SCAN": -2.1, "PBEsol": -1.64, "r2SCAN+rVV10": -2.04, "HSE06": -2.19}, {"note": "From either of two starts, a single point for PBEsol's value kept under half the moments of the state that it repeats, so it may be another magnetic state's. Even in the plane's own cell, the clean faces are a reconstruction that the search found, and which may need heat to form. Relaxed as they were cut, their work without spin is 0.48 J/m², or 14%, higher. ", "r2SCAN": -2.27, "PBEsol": -2.17, "r2SCAN+rVV10": -2.25, "HSE06": -2.48}]}, {"quantity": "the change in the peak of the rigid traction, in per cent", "methods_and_checks": ["The work of separation is the energy to part the crystal at a cut, per unit area, and so is the sum of the two new faces' energies. The rigid one moves the two sides apart with no atom relaxed, and the traction is its slope with the opening. The relaxed work's change for each guest is the guest's energy on the new face less that in the crystal, which is the segregation energy in Rice and Wang's theory of embrittlement. A negative one weakens the crystal. The number of guests is fixed, as in a fast fracture, and every cell is neutral. r²SCAN relaxed a member in VASP 6.6.1 (a patched build), and any other functional is a single point on its structures, strained to its own lattice but for HSE06 and r²SCAN+rVV10. Values of this sort haven't been checked against measurements."], "members": [{"note": "From either of two starts, a single point for PBEsol's value kept under half the moments of the state that it repeats, so it may be another magnetic state's. The clean slab's relaxation reaches its held middle, whose bonds changed by up to 4.2% and whose forces reach 0.6 eV/Å. So a thicker slab may give a lower work. "}, {"note": "From either of two starts, a single point for PBEsol's value kept under half the moments of the state that it repeats, so it may be another magnetic state's. Even in the plane's own cell, the clean faces are a reconstruction that the search found, and which may need heat to form. Relaxed as they were cut, their work without spin is 0.48 J/m², or 14%, higher. ", "r2SCAN": 3.1, "PBEsol": 2.6, "r2SCAN+rVV10": 3.1}]}]}